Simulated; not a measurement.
{"formula": "Y6MnBr10", "space_group": "P-1", "property": "magnetic ground state among collinear orders", "method": {"name": "r²SCAN+rVV10", "program": "dft", "known_error": "On insulators without a U in our tests, it told rightly whether a magnet has a net moment or is an antiferromagnet in 124 of 135, missed measured ordered moments by 0.4 μB on average, and gave an order to 9 of 22 that really have none. Its competing phases and elements may have used any of our builds. Put on one zero, their energies agreed within 0.13 meV per atom in nine of ten, but about one magnetic run in fifty ended in another state."}, "notes": ["The moments are spins alone, and a site's is that within a sphere whose radius is about 0.4 of its atom's shortest bond.", "Without a U, the gap in r²SCAN+rVV10 of a compound with moments on an open d shell can be several times too narrow."], "caution": "Some of these results are doubtful; see the notes after them.", "structure": {"cell": {"a": 7.219, "b": 8.93, "c": 9.075, "alpha": 108.56, "beta": 97.28, "gamma": 105.85}, "sites": [["Y", "2i", 0.0287, 0.703, 0.9088], ["Y", "2i", 0.1249, 0.0443, 0.7455], ["Y", "2i", 0.3737, 0.1409, 0.1825], ["Mn", "1a", 0, 0, 0], ["Br", "2i", 0.0886, 0.3736, 0.821], ["Br", "2i", 0.2033, 0.7303, 0.6401], ["Br", "2i", 0.2658, 0.0897, 0.4662], ["Br", "2i", 0.3633, 0.4666, 0.2779], ["Br", "2i", 0.449, 0.8146, 0.0886]], "relaxed_in": "r²SCAN+rVV10", "starting_structure": "a guess, made by putting other elements into another crystal's structure, and relaxing or resizing it with learned potentials"}, "values": {"magnetic_order": "antiferromagnetic", "kind_of_order_is_decided_in_this_method": true, "net_moment_μB_per_formula_unit": 0.0, "site_moments_μB": {"Mn": [2.64, -2.64]}, "list_of_orders": [{"order": "the ground state's order (spins opposed in none of the Mn–Mn pairs at 7.22 Å, all at 8.93 Å and all at 9.08 Å)", "energy_meV_per_magnetic_atom": -3.1}, {"order": "spins opposed in all of the Mn–Mn pairs at 7.22 Å, all at 8.93 Å and all at 9.08 Å", "energy_meV_per_magnetic_atom": -2.5}, {"order": "spins opposed in none of the Mn–Mn pairs at 7.22 Å, none at 8.93 Å and all at 9.08 Å", "energy_meV_per_magnetic_atom": -2.4}, {"order": "spins opposed in all of the Mn–Mn pairs at 7.22 Å, none at 8.93 Å and all at 9.08 Å", "energy_meV_per_magnetic_atom": -2.1}, {"order": "parallel spins", "energy_meV_per_magnetic_atom": 0}]}, "ground_state": {"method": "r²SCAN+rVV10", "program": "dft", "energy_above_hull_meV_per_atom": 48}, "notes_on_the_results": {"notes": ["By their coarse meshes of k-points, the list's energies can be several meV off.", "Spins are parallel out to 7.22 Å, and opposed in all of the Mn–Mn pairs at 8.93 Å and in all at 9.08 Å. The spins form alternating (0 1 −1) layers, 7.3 Å apart. With its spins parallel, the net moment is 3.00 μB per formula unit, which counts the spin outside the spheres too.", "This is the lowest state found from 13 collinear starts. The list's distances and energies, per Mn, are from rougher runs with fewer k-points, on the structure relaxed from parallel spins. With the full k-points, and relaxed only where that promised a gain, this state lies 2.9 meV per Mn below parallel spins. Relaxing this order promised next to no gain, so its structure is the one to which the parallel start relaxed. The list leaves out further states, from −0.2 up."]}}